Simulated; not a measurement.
{"film": "amorphous Ga–Zn oxide (Ga:Zn = 1:5)", "defect": "a doubly ionised oxygen vacancy", "series": "Oxygen vacancies in whole cells of amorphous In–Ga–Zn oxides, from film to film", "method": "Plane-wave PAW DFT in our DFT code, at the one k-point (¼, ¼, ¼) and at the film's own fixed lattice. r²SCAN found the structures, with the middle of a smooth cutoff at 330 eV in the searches and then at 540 eV. HSE06, DD-PBE0 and HISS are single points at those structures, at 510 eV. DD-PBE0 has 1/ε∞ = 0.288 of exact exchange, by the film's calculated ε∞, and HISS is a double range-separated hybrid. An even number of electrons was relaxed without spin, and then tested for a lower magnetic state in r²SCAN, but not in the hybrids. \"HSE06, relaxed\" has each structure converged again in HSE06. The search alone was at the k-point (½, ½, ½). A site is named by the metals about its O in the perfect film. A vacancy's site is the O's place that is left over when all O are matched to those by the least movement. The vacancy was relaxed at every O, and again with each near O halfway into it. Further starts came from a learned potential, which relaxed nine hard shakes at every O, and annealed the 16 lowest sites for 16 ps at up to 900 K. The neutral vacancy was relaxed at every O and about the lowest ionised forms, with metals drawn together, but had no anneal of its own, which may raise the level. A neutral form counts only if it keeps its electrons, though one that gives them to the conduction band may lie lower. A minimum or a hop wasn't kept if its atoms that move over 0.5 Å (16 or more, for a neutral form) form a chain across the cell, and so join their own images. A glass can relax for good when it's disturbed. So at low or limiting minima the defect was undone and the film relaxed, and any gain of over 0.05 eV was added back there, and at each minimum that is nearer to that film than to the first. That test can miss a gain, so a low site may still owe some of its depth to one. It can also find a gain that a form hadn't taken, which puts that form too high. A vacancy's O was put back in its own place and in other holes, 24 of them for the lowest sites. Hops between those minima were then tried in rounds, the likeliest to carry the flow first, by nudged elastic bands, and each saddle was converged and relaxed down both sides. It gets the lesser of their gains, and lies no lower than either. A converged elastic band also joins its own ends, at its top, and a low one that failed to was run longer, with twice the images. A band can step over a narrow saddle or a gain, or pass through a minimum or a hop that spans the cell, and so may join its ends too low. A minimum's chain across the cell was counted from the first film. But once the search had ended, up to two refused minima of charge +2 were tested further, if they lay over 0.05 eV under the lowest and had no chain as counted from a film that had relaxed for good. Each was kept if it stayed that low after more tests for a gain, and also after allowing for its change against plain vacancies in a cell four times as large. A gain that those tests found was also added back at any kept minimum that is nearer to its film than to every earlier one. The long-range barrier is the top of the lowest way that was found from a site to its own periodic image, over the cell's lowest site, without the zero-point energy. The diffusivity D is that of one defect in equilibrium on the whole periodic network, as the mean of three axes. The search aims at the lowest way in any direction, so D is often that of one channel, which repeats from cell to cell. Rates are from harmonic transition-state theory with quantum modes and no thermal expansion, times Skodje and Truhlar's tunnelling factor for a parabolic barrier. A prefactor is one saddle's rate divided by exp(−barrier/kT), so it includes the zero-point energy, which the barrier leaves out. Every method's rate has r²SCAN's prefactor, in which any other mode within 15 cm⁻¹ of zero counts as 15. The modes are the whole cell's, at the search's settings. A site's share of the time includes its vibrations' free energy, and a rate from the lowest site counts only for that site's share. Only the sites and saddles that matter most were converged at 540 eV, and have their own hybrids and modes. The rest keep the search's energies, moved as those moved on average, though a hybrid can reorder them by a few tenths of an eV. A linear fit of ours, of the hybrids' energies to interatomic distances, then picked any further minima of charge +2 that a hybrid might put under the lowest, and up to three of those were converged too. One was passed over if it lay in another relaxed film, or if its own or a neighbour's undoing showed a gain in r²SCAN, or by that fit one of over half its depth in a hybrid. No value is the fit's. It also picked saddles to converge, where their assumed heights made a hybrid's way across seem too low or too high. A step's free energy is never taken as lower than that of either end. Where unconverged minima more than halved D in that way, the weightiest were converged too. A missed hop would make D too low, and a missed deeper site too high. A real film also has rarer and deeper sites than one cell, and other defects that trap, so fewer defects should move more slowly there. A formation energy has the Fermi level at the same method's conduction edge, with the atoms at rest, counts O from ½O₂ and H from ½H₂, and has Kumagai and Oba's correction for a charge's images, as the mean over the cell's converged structures at that charge. The level is the Fermi level at which the lowest forms that were found at the two charges tie, wherever they lie in the cell. It's counted from that edge, so one in the gap is negative. D is the vacancy's, as the net flow of O that it carries, and not a tracer's. D at the edge is for the Fermi level at the conduction edge, if the ionised vacancy freely becomes the cell's lowest neutral one, which is assumed not to move. That one's hops would raise it, and a lower neutral form would lower it. It leaves out the charge +1, and the change in vibrations between those two. In, Ga and Zn count as bonded to O within 2.65, 2.35 and 2.5 Å, and to H within 2.45, 2.2 and 2.25. A bond to O is broken or made if it passes that by 0.15 Å on both sides.", "film's_making": "The film is modelled by 7 cubic, periodic and stoichiometric cells of 150 atoms, with no surface and no hydrogen of their own. A learned potential cooled each from a melt, at 30 K/ps from 1,900 to 700 K, at no pressure. Most compositions were cooled more slowly, but those like this one then tend to crystallise. 1 more of this film's cells was dropped for beginning to crystallise. r²SCAN relaxed the cells to zero pressure, though a cube keeps a shear stress of about 1 GPa, and aged them: it put a vacancy (neutral, and +2) or a proton at each O, or a hydride beside each metal atom, relaxed, undid that and relaxed again, and kept any form that was over 0.04 eV lower with no O–O or metal–metal bond. A wider search can still find lower ones. A sputtered or ALD film isn't made so, and its structure may differ.", "known_errors": "An ionised vacancy's change fills much of so small a cell, so one cell's figures are rough. In six cells of different compositions, r²SCAN's search went on with more starts at every O, about 65% more hops and a longer anneal at 1,000 K. That found a lower way across in three, by 0.10 to 0.32 eV, and moved the barrier by 0.13 eV (root mean square; 9%) and D at 300 °C by 0.9 of a decade. In 12 cells the lowest site and the two weightiest saddles were converged again in a cell eight times as large, in r²SCAN at the lower cutoff and with no new search. The heights of 19 saddles moved by 0.27 eV (root mean square; 19% of the mean barrier), and by up to 0.8, while 5 didn't converge. None of those cells was of lowered density. A minimum that is nearer to several relaxed films than to the first takes the greatest of their gains, which may be too much. At the search's own sites every method takes r²SCAN's gain, which the lowest has in about a third of the cells. Some of a site's depth in a hybrid may be a gain of the film's that r²SCAN lacks. The remaining tests were of single hops in such films. At the full cutoff and with opposite finite differences, 12 hops' r²SCAN prefactors moved by 0.08 of a decade (root mean square; 20%), but the harmonic approximation itself wasn't tested. At the same structures, 31 r²SCAN barriers differed in VASP by 0.05 eV (root mean square; 6%). Against the RPA at the same structures, 36 barriers of defects with H were on average 12% lower in r²SCAN, and 7 to 8% in HSE06 and DD-PBE0, while HISS's scattered by 12%. For 24 of bare vacancies, the root mean square difference was 5% in HSE06 and DD-PBE0, 10% in r²SCAN and 14% in HISS.", "lab_check": "We found no measured barrier or rate that is known to be this defect's, so these values are unchecked. Models of films' anneals and transistors' drift that were built on like calculations have missed their tests against measurements.", "cell": {"name": "cell 2", "atoms": "Ga12 Zn60 O78", "side_Å": 12.43, "film's_density_g/cm³": 5.27, "defects_per_cm³": "5e+20"}, "search": "599 relaxations and 630 tried hops gave 639 minima and 395 saddles that were kept. Of those, 4 sites and 11 tops were converged at 540 eV and kept, which in r²SCAN at 300 °C have 100% of the defect's time and 65% of the resistance. The main ones are given.", "lowest_sites": [{"site": "O 95 (GaZn2)", "film's_change": {"furthest_move": "Ga by 1.50 Å", "move_over_0.5_Å": "2 Ga, 8 Zn and 5 O", "bonds_broken": "1 Ga–O and 5 Zn–O", "bonds_made": "2 Ga–O and 5 Zn–O"}, "over_the_lowest_eV": {"HSE06": 0.0, "DD-PBE0": 0.0, "HISS": 0.0, "HSE06, relaxed": 0.0}}, {"site": "O 95 (GaZn2)", "film's_change": {"furthest_move": "Ga by 1.43 Å", "move_over_0.5_Å": "2 Ga, 5 Zn and 3 O", "bonds_broken": "1 Ga–O and 3 Zn–O", "bonds_made": "2 Ga–O and 3 Zn–O"}, "over_the_lowest_eV": {"HSE06": 0.18, "DD-PBE0": 0.18, "HISS": 0.12, "HSE06, relaxed": 0.18}}], "limiting_steps": [{"step": "the film rearranges about the defect", "top": "a saddle", "sites": ["Zn5"], "O_moves_Å": 1.02, "film's_change": {"furthest_move": "O by 1.02 Å", "move_over_0.5_Å": "3 O and 1 Zn", "bonds_broken": "1 Zn–O", "bonds_made": "1 Zn–O"}, "moving_O's_metals": "Zn at 1.83 Å (3 O), Zn at 1.91 Å (4 O)", "imaginary_wavenumber_cm⁻¹": 155, "over_the_lowest_site_eV": {"HSE06": 1.73, "DD-PBE0": 1.77, "HISS": 1.73, "HSE06, relaxed": 1.74}, "sets_the_barrier_in": ["r²SCAN"]}, {"step": "O moves into the vacancy", "top": "a saddle", "sites": ["Zn4", "Zn5"], "O_moves_Å": 2.02, "film's_change": {"furthest_move": "O by 2.02 Å", "move_over_0.5_Å": "4 O and 2 Zn", "bonds_broken": "6 Zn–O", "bonds_made": "3 Zn–O"}, "moving_O's_metals": "Zn at 1.86 Å (4 O), Zn at 1.89 Å (4 O), Zn at 2.17 Å (5 O), Zn at 2.43 Å (5 O)", "imaginary_wavenumber_cm⁻¹": 86, "over_the_lowest_site_eV": {"HSE06": 1.76, "DD-PBE0": 1.81, "HISS": 1.87, "HSE06, relaxed": 1.76}}, {"step": "the film rearranges about the defect", "top": "a saddle", "sites": ["Zn4"], "O_moves_Å": 1.09, "film's_change": {"furthest_move": "O by 1.09 Å", "move_over_0.5_Å": "1 O and 2 Zn", "bonds_broken": "2 Zn–O", "bonds_made": "2 Zn–O"}, "imaginary_wavenumber_cm⁻¹": 65, "over_the_lowest_site_eV": {"HSE06": 1.91, "DD-PBE0": 1.95, "HISS": 2.05, "HSE06, relaxed": 1.92}}, {"step": "the film rearranges about the defect", "top": "a saddle", "sites": ["Zn4", "GaZn2"], "O_moves_Å": 1.36, "film's_change": {"furthest_move": "O by 1.36 Å", "move_over_0.5_Å": "1 O, 3 Zn and 1 Ga", "bonds_broken": "1 Ga–O and 2 Zn–O", "bonds_made": "1 Ga–O and 2 Zn–O"}, "moving_O's_metals": "Zn at 1.92 Å (4 O), Zn at 1.94 Å (4 O), Zn at 2.12 Å (4 O)", "imaginary_wavenumber_cm⁻¹": 91, "over_the_lowest_site_eV": {"HSE06": 1.7, "DD-PBE0": 1.76, "HISS": 1.89, "HSE06, relaxed": 1.71}, "sets_the_barrier_in": ["DD-PBE0", "HSE06, relaxed"]}, {"step": "one O shifts, by under 1.5 Å", "top": "a saddle", "sites": ["GaZn3", "GaZn3"], "O_moves_Å": 1.19, "film's_change": {"furthest_move": "O by 1.19 Å", "move_over_0.5_Å": "1 O", "bonds_broken": "1 Zn–O", "bonds_made": "1 Zn–O"}, "imaginary_wavenumber_cm⁻¹": 156, "over_the_lowest_site_eV": {"HSE06": 1.71, "DD-PBE0": 1.72, "HISS": 1.72, "HSE06, relaxed": 1.71}, "sets_the_barrier_in": ["HSE06"]}, {"step": "O moves into the vacancy", "top": "a saddle", "sites": ["Zn4", "Zn4"], "O_moves_Å": 2.34, "film's_change": {"furthest_move": "O by 2.34 Å", "move_over_0.5_Å": "4 O and 3 Zn", "bonds_broken": "5 Zn–O", "bonds_made": "6 Zn–O"}, "moving_O's_metals": "Zn at 1.82 Å (3 O), Zn at 1.91 Å (4 O), Zn at 2.11 Å (5 O)", "imaginary_wavenumber_cm⁻¹": 83, "over_the_lowest_site_eV": {"HSE06": 1.83, "DD-PBE0": 1.84, "HISS": 1.75, "HSE06, relaxed": 1.83}, "sets_the_barrier_in": ["HISS"]}], "that_barrier_plus_the_lowest_site's_formation_energy_eV": {"HSE06": 4.44, "DD-PBE0": 5.44, "HISS": 5.46, "HSE06, relaxed": 4.46}, "diffusivity": {"100 °C": {"log10_of_D_in_cm²/s": {"HSE06": -24.4, "DD-PBE0": -25.0, "HISS": -26.0, "HSE06, relaxed": -24.4}, "log10_of_D_at_the_edge": {"HSE06": -28.4, "DD-PBE0": -41.5, "HISS": -40.3, "HSE06, relaxed": -28.6}}, "200 °C": {"log10_of_D_in_cm²/s": {"HSE06": -19.4, "DD-PBE0": -19.9, "HISS": -20.7, "HSE06, relaxed": -19.5}, "log10_of_D_at_the_edge": {"HSE06": -22.6, "DD-PBE0": -33.0, "HISS": -32.0, "HSE06, relaxed": -22.8}}, "400 °C": {"log10_of_D_in_cm²/s": {"HSE06": -13.9, "DD-PBE0": -14.3, "HISS": -14.8, "HSE06, relaxed": -14.0}, "log10_of_D_at_the_edge": {"HSE06": -16.1, "DD-PBE0": -23.4, "HISS": -22.7, "HSE06, relaxed": -16.3}}}, "notes": ["The defect was undone at 50 minima of charge +2, and gains of up to 0.56 eV were added back at 44 of all 639.", "At 2 of the converged sites and tops the run in relaxed HSE06 failed or moved away, so the HSE06 single point stands in, plus the others' mean change on relaxing."], "run_times": ["rough r²SCAN relaxations of a search, in our DFT code, 191 runs (150 atoms): 47 to 1,642 s each on 4 vCPUs (AMD EPYC, Intel Xeon).", "rough r²SCAN searches for saddles, from guesses or nudged elastic bands, with their descents, in our DFT code, 570 runs (149 atoms): 73 to 5,478 s each on 4 vCPUs (AMD EPYC, Intel Xeon).", "rough r²SCAN nudged elastic bands with twice the images, and their saddles and descents, in our DFT code, 4 runs (149 atoms): 775 to 883 s each on 8 vCPUs (AMD EPYC).", "r²SCAN relaxation and single point, in our DFT code, 4 runs (149 atoms): 147 to 545 s each on 8 vCPUs (AMD EPYC, Intel Xeon).", "single points in HSE06, DD-PBE0, HISS, with the search for lower states, in our DFT code, 15 runs (149 atoms): 36 to 57 s each on one H100.", "HSE06 relaxation and single point, in our DFT code, 4 runs (149 atoms): 19 to 25 s each on one H100.", "the whole cell's rough r²SCAN force constants, by finite differences, in our DFT code, 15 runs (149 atoms): 96 to 136 s each on one H100.", "r²SCAN saddle search and single point, in our DFT code, 11 runs (149 atoms): 150 to 1,163 s each on 8 vCPUs (AMD EPYC, Intel Xeon).", "HSE06 saddle search and single point, in our DFT code, 9 runs (149 atoms): 21 to 32 s each on one H100.", "the molecule O₂ in each method, in our DFT code (2 atoms): 270 s on 8 vCPUs (AMD EPYC)."]}